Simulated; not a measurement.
{"formula": "ScAl3Ge3", "space_group": "R-3", "property": "Bader charges", "method": {"name": "r²SCAN, with Bader's analysis of the density", "program": "our DFT code", "known_error": "In our tests on over 100 crystals, our DFT code's and VASP's mean charges of an element differed by 0.01 e in the median, and by about 0.3 e at most, in perchlorates, where our DFT code's match a calculation with all the electrons."}, "notes": ["A Bader charge is not an oxidation state: in a salt it's usually smaller, and in an alloy it also counts how the atoms share the space.", "Our own script averages the atoms' charges, and gives any maximum of the density on a bond between two like atoms of a non-metal or metalloid to those atoms.", "Electrons between the atoms, as in an electride, count as an atom's unless the density has a maximum there."], "structure": {"cell": {"a": 7.097, "c": 19.685}, "sites": [["Sc", "6c", 0, 0, 0.1664], ["Al", "18f", 0.0007, 0.3375, 0.2875], ["Ge", "18f", -0.001, 0.3311, 0.755]], "relaxed_in": "r²SCAN", "starting_structure": "a guess, made by putting other elements into another crystal's structure, and relaxing or resizing it with learned potentials"}, "values": {"mean_charges_e": {"Sc": 1.6, "Al": 1.77, "Ge": -2.31}, "mean_basin_volumes_Å3": {"Sc": 11.9, "Al": 8.8, "Ge": 34.9}}, "ground_state": {"method": "r²SCAN", "program": "our DFT code", "energy_above_hull_meV_per_atom": 0, "magnetic_order": "none"}, "run_times": {"this_property": ["Our DFT code, r²SCAN single point with Bader charges (14 atoms, 7×7×7 k-mesh): 14 s on 16 vCPUs (AMD EPYC)."]}}